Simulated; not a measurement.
{"series": "Diffusion of the host's own atoms along the (11-21)[1-100] symmetric tilt boundary of metals", "what_changes": "the host", "about": "These values are gathered from the members' own records, and the series may have further members that aren't given here. A pair of members is compared in the methods that have both. The methods disagree on it if two put it in opposite orders, each by more than any stated margin, and it's otherwise too close to tell if one is within that margin. Signs are counted likewise. A percentage is null where the mean size is within the margin. Agreement between methods doesn't show that they're right.", "quantities": [{"quantity": "activation energy in the easiest direction, in eV", "methods_and_checks": [{"for": ["Ti (hcp)", "Ru (hcp)"], "about": "r²SCAN forms and saddles in the DFT code, from a learned potential's search, with the other methods as single points on those structures, scaled to their own lattices. They're at 0 K, with one defect in a small periodic cell. Each activation energy counts from the lowest state in its own cell, so a boundary that binds the mover can have a higher one than the crystal and still carry more. H, B, C, N and O were made to travel only as interstitials. This sort missed its lab check, of activation energies in metals. Differences between guests in one metal were off by 0.41 eV, or 148% of their measured size. Differences between metals' self-diffusion were off by 0.50 eV, or 54% of their measured size. Most guests' measurements are of the triple product, which includes segregation, and were compared with the route's top over the guest in the perfect crystal. The median of three of our higher-energy boundaries stood for a polycrystal. Each was taken in its easiest direction, though a real polycrystal needs the harder ones too."}, {"for": ["Co (hcp)"], "about": "Each activation energy counts from the lowest state in its own cell, so a boundary that binds the mover can have a higher one than the crystal and still carry more. H, B, C, N and O were made to travel only as interstitials. This sort missed its lab check, of activation energies in metals. Differences between guests in one metal were off by 0.41 eV, or 148% of their measured size. Differences between metals' self-diffusion were off by 0.50 eV, or 54% of their measured size. Most guests' measurements are of the triple product, which includes segregation, and were compared with the route's top over the guest in the perfect crystal. The median of three of our higher-energy boundaries stood for a polycrystal. Each was taken in its easiest direction, though a real polycrystal needs the harder ones too."}], "members": [{"member": "Ti (hcp)", "r²SCAN": 1.87, "PBEsol": 1.71, "RPBE": 1.6}, {"member": "Co (hcp)"}, {"member": "Ru (hcp)", "r²SCAN": 3.09, "PBEsol": 3.29, "RPBE": 2.88}]}, {"quantity": "activation energy in the easiest direction less the perfect crystal's, in eV", "methods_and_checks": [{"for": ["Ti (hcp)", "Ru (hcp)"], "about": "r²SCAN forms and saddles in the DFT code, from a learned potential's search, with the other methods as single points on those structures, scaled to their own lattices. They're at 0 K, with one defect in a small periodic cell. Each activation energy counts from the lowest state in its own cell, so a boundary that binds the mover can have a higher one than the crystal and still carry more. H, B, C, N and O were made to travel only as interstitials. This sort missed its lab check, of activation energies in metals. Differences between guests in one metal were off by 0.41 eV, or 148% of their measured size. Differences between metals' self-diffusion were off by 0.50 eV, or 54% of their measured size. Most guests' measurements are of the triple product, which includes segregation, and were compared with the route's top over the guest in the perfect crystal. The median of three of our higher-energy boundaries stood for a polycrystal. Each was taken in its easiest direction, though a real polycrystal needs the harder ones too."}, {"for": ["Co (hcp)"], "about": "Each activation energy counts from the lowest state in its own cell, so a boundary that binds the mover can have a higher one than the crystal and still carry more. H, B, C, N and O were made to travel only as interstitials. This sort missed its lab check, of activation energies in metals. Differences between guests in one metal were off by 0.41 eV, or 148% of their measured size. Differences between metals' self-diffusion were off by 0.50 eV, or 54% of their measured size. Most guests' measurements are of the triple product, which includes segregation, and were compared with the route's top over the guest in the perfect crystal. The median of three of our higher-energy boundaries stood for a polycrystal. Each was taken in its easiest direction, though a real polycrystal needs the harder ones too."}], "members": [{"member": "Ti (hcp)", "r²SCAN": -0.98, "PBEsol": -0.94, "RPBE": -1.07}, {"member": "Co (hcp)"}, {"member": "Ru (hcp)", "r²SCAN": -2.18, "PBEsol": -2.28, "RPBE": -2.02}]}]}